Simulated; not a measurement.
{"formula": "Fr2PbF6", "space_group": "P-3m1", "property": "Bader charges", "method": {"name": "r²SCAN, with Bader's analysis of the density", "program": "our DFT code", "known_error": "In our tests on over 100 crystals, our DFT code's and VASP's mean charges of an element differed by 0.01 e in the median, and by about 0.3 e at most, in perchlorates, where our DFT code's match a calculation with all the electrons."}, "notes": ["A Bader charge is not an oxidation state: in a salt it's usually smaller, and in an alloy it also counts how the atoms share the space.", "Our own script averages the atoms' charges, and gives any maximum of the density on a bond between two like atoms of a non-metal or metalloid to those atoms.", "The values leave out spin–orbit coupling.", "The remaining notes are on the crystal's structure and ground state.", "Rough estimates, from structures that learned potentials relaxed, put some other structures of this formula higher, and DFT didn't calculate them.", "Nearly all the compounds of Fr from which the hull is built are copies of like elements' compounds, so a missing competing phase is likelier than usual.", "The gap of a halide in r²SCAN is typically 25 to 35% too narrow, by our tests.", "With spin–orbit coupling a gap in r²SCAN is usually too narrow, so it needn't be nearer the real one than the gap without."], "structure": {"cell": {"a": 6.55, "c": 5.093}, "sites": [["Fr", "2d", "1/3", "2/3", 0.2976], ["Pb", "1a", 0, 0, 0], ["F", "6i", 0.1539, 0.8461, 0.7774]], "relaxed_in": "r²SCAN", "starting_structure": "a guess, made by putting other elements into another crystal's structure, with its cell estimated from like compounds, by learned potentials and a fit to DFT's volumes"}, "values": {"mean_charges_e": {"Fr": 0.96, "Pb": 2.47, "F": -0.73}, "mean_basin_volumes_Å3": {"Fr": 38.0, "Pb": 13.0, "F": 16.7}}, "ground_state": {"method": "r²SCAN", "program": "our DFT code", "energy_above_hull_meV_per_atom": 0, "magnetic_order": "none"}, "run_times": {"this_property": ["Our DFT code, r²SCAN single point with Bader charges (9 atoms, 243 k-points): 23 s on 4 vCPUs (Intel Xeon)."]}}